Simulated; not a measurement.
{"formula": "Rb4BaSi3O9", "space_group": "Ama2", "property": "band gap", "method": {"name": "HSE06, without phonons or spin–orbit coupling, but for the values that name the coupling", "program": "dft", "known_error": "In our tests on crystals other than halides to which it gave 4 to 6 eV, HSE06 missed 14 measured band gaps by 0.4 eV on average, nearly always too narrow, and 28 edges of absorption by as much, either way."}, "notes": ["Coordinates of k are in the reciprocal axes of the conventional cell."], "structure": {"cell": {"a": 11.393, "b": 8.211, "c": 12.371}, "sites": [["Rb", "4a", 0, 0, 0], ["Rb", "4a", 0, 0, 0.459], ["Rb", "4b", 0.25, 0.0535, 0.6622], ["Rb", "4b", 0.25, 0.2293, 0.9504], ["Ba", "4b", 0.25, 0.4986, 0.7125], ["Si", "4b", 0.25, 0.272, 0.4111], ["Si", "8c", 0.0325, 0.307, 0.2381], ["O", "4a", 0, 0, 0.709], ["O", "4b", 0.25, 0.0783, 0.4295], ["O", "4b", 0.25, 0.3828, 0.5175], ["O", "8c", 0.0829, 0.2829, 0.7821], ["O", "8c", 0.0966, 0.232, 0.1339], ["O", "8c", 0.1331, 0.3215, 0.3369]], "relaxed_in": "r²SCAN", "starting_structure": "a guess, made by putting other elements into another crystal's structure, and relaxing or resizing it with learned potentials"}, "values": {"band_gap_eV": 5.88, "gap_type": "direct", "valence_top_at": "Γ", "conduction_bottom_at": "Γ", "least_direct_gap_eV": 5.88, "band_gap_with_spin_orbit_eV": 5.88}, "ground_state": {"method": "r²SCAN", "program": "dft", "energy_above_hull_meV_per_atom": 0, "band_gap_eV": 4.89, "magnetic_order": "none"}, "notes_on_the_results": {"notes": ["The valence bands are as high at a point near k = (0, 0.42, 0), to within 0.01 eV.", "Spin–orbit coupling doesn't change the gap in r²SCAN on this structure, and so is taken not to change HSE06's."]}, "run_times": {"this_property": ["HSE06 single point with band energies (34 atoms, 16 k-points, bands at 4 k-points): 87 s on 16 vCPUs (Intel Xeon).", "r²SCAN+SOC single point with band energies (34 atoms, 18 k-points, with a search for the band edges over many further k-points): 77 s on 16 vCPUs (AMD EPYC).", "Together these used 44 vCPU-minutes.", "Of these, the runs added for a study of the band edges with spin–orbit coupling (methods run: r²SCAN+SOC) used 21 vCPU-minutes.", "A calculation may also rest on runs that weren't added for it."]}}